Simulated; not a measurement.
{"film": "amorphous In–Zn oxide (In:Zn = 1:2)", "defect": "an added N₂ molecule", "series": "N₂ molecules in amorphous In–Zn oxide (In:Zn = 1:2), from site to site", "method": "Plane-wave PAW DFT in our DFT code, at the one k-point (¼, ¼, ¼) and at the film's own fixed lattice. r²SCAN found the structures, with the middle of a smooth cutoff at 330 eV in the searches and then at 540 eV. HSE06, DD-PBE0 and HISS are single points at those structures, at 510 eV. DD-PBE0 has 1/ε∞ = 0.249 of exact exchange, by the film's calculated ε∞, and HISS is a double range-separated hybrid. An even number of electrons was relaxed without spin, and then tested for a lower magnetic state in r²SCAN, but not in the hybrids. \"HSE06, relaxed\" is no single point, but has each structure converged again in HSE06. At each charge DFT relaxed starting structures about the site. Where a first round of those gave a form of the wanted sort, with an even number of electrons, a learned potential proposed more. The lowest form of that sort was taken, which needn't be the lowest in the cell. Where hops were searched, it then settled, step by step, into any lower minimum that it reaches with its charge kept, either over less than 0.2 eV or, if that minimum is no hop away, by a way no higher than its lowest hop. The film wasn't annealed about it. Only whole, neutral N₂ was searched. The first starts lay within about 3.5 Å of the chosen O, and were followed wherever they relaxed to. No dispersion correction was added, which would lower a molecule's energy in the film. Its turning and rattling are treated as harmonic vibrations, which is crude in a wide void. A hop moves the defect by over 1.5 Å, or changes which anions are bonded to each other. It keeps its charge all the way, and in r²SCAN has a barrier back of at least 0.15 eV. Ways on which the charge leaves for a band weren't aimed at, and don't count. A hop may only cross the void that it's in, and leaving that can take several times as much, so the lowest doesn't show how mobile it is. It starts beside its cell's widest void, so the barriers to leaving that are probably higher than those between narrower places. A hop's barrier is r²SCAN's highest saddle over the start, with no zero-point energy or correction for images. Where it has several, those within 0.1 eV of that one were tested too, and some lower ones, as where its prefactor is large. Its rate adds the waiting time over any of them that lengthens the wait by a quarter or more in some method. An untested one may still be the slowest. A rate is along that one way, and counts no time in any minimum but the start. A hop's end may fall further. A single hop may be undone, so these aren't the activation energies of diffusion. Climbing-image nudged elastic bands (NEBs) ran towards the likeliest neighbouring minima. A saddle was sought at each hump, and any that converged was relaxed down both sides, until saddles, or NEBs with no hump, joined the two ends, or a few rounds had run. The lowest hops found are given, with each sort of end in turn. Rates are from harmonic transition-state theory with quantum modes and no thermal expansion, times Skodje and Truhlar's tunnelling factor for a parabolic barrier. A prefactor is one saddle's rate divided by exp(−barrier/kT), so it includes the zero-point energy, which the barrier leaves out. Every method's rate has r²SCAN's prefactor, in which any other mode within 15 cm⁻¹ of zero counts as 15. The modes are the whole cell's, at the lower cutoff. Structures and charges are r²SCAN's. A way that was still unjoined after a few rounds of NEBs was dropped, unless those put it under every joined hop, in which case more were run. In, Ga and Zn count as bonded to O, F or N within 2.65, 2.35 and 2.5 Å, and to Cl within 0.35 more. Two anions are bonded within 2.1 Å, or 2.3 with Cl. A metal's count of O leaves out an added O₂. Its bond to O is broken or made if it passes that length by 0.15 Å on both sides.", "film's_making": "The film is modelled by 7 cubic, periodic and stoichiometric cells of 156 atoms, with no surface and no hydrogen of their own. A learned potential cooled each from a melt, at 10 K/ps from 1,900 to 700 K, at no pressure. 1 more of this film's cells was dropped for beginning to crystallise. r²SCAN relaxed the cells to zero pressure, though a cube keeps a shear stress of about 1 GPa, and aged them: it put a vacancy (neutral, and +2) or a proton at each O, or a hydride beside each metal atom, relaxed, undid that and relaxed again, and kept any form that was over 0.04 eV lower with no O–O or metal–metal bond. A wider search can still find lower ones. A sputtered or ALD film isn't made so, and its structure may differ.", "known_errors": "At 14 sites of seven such defects in two compositions, r²SCAN's search was repeated with about twice the starts and paths. Two, of F and Cl in an O's place, found lower starts and hadn't ended. Of the others' 14 lowest barriers, eight stayed within 0.05 eV, and six fell, by 3 to 23%, so a lower hop is often missed. Converged again in cells four times as large, in r²SCAN at the lower cutoff, 13 barriers moved by 0.06 eV (root mean square; 4% of their mean), and one of them by about 20%. Another, which moves 26 atoms, didn't converge there. At the same structures, 94 r²SCAN barriers, none of them O₂'s, differed in VASP by 0.05 eV (root mean square; 4% of their mean), and the oxide ion's by 9%. Against the RPA at the same structures, 131 barriers of F, Cl, N₂ and the oxide ion differed by 8% in r²SCAN, 4% in HSE06, 5% in DD-PBE0 and 14% in HISS (root mean squares, over their mean of 1.3 eV). These defects' prefactors weren't tested, and nor was the harmonic approximation.", "lab_check": "We know of no measured barrier or rate that is surely this defect's, so these values are unchecked.", "cell": {"atoms": "In24 Zn48 O84", "side_Å": 12.53, "film's_density_g/cm³": 6.17}, "site": "cell 2, site 121, an O that was chosen beside its cell's widest void", "charges": [{"charge": "0", "start": {"it_is": "an N₂ molecule", "bonds": ["N–N at 1.097 Å"], "its_anions": [{"atom": "N", "its_metals_(and_how_many_O_each_has)": "none", "Bader_charge_e": -0.03}, {"atom": "N", "its_metals_(and_how_many_O_each_has)": "Zn at 2.39 Å (4 O)", "Bader_charge_e": -0.11}]}, "search": "12 relaxations at neighbouring places, 19 NEBs and 8 saddles, some of which may be the same", "hops": [{"hop": "N₂ moves to another place", "its_move_Å": 3.84, "saddles_on_the_way": 2, "film's_change": {"furthest_move": "N by 3.88 Å", "move_over_0.5_Å": "2 N, 13 O, 9 Zn and 3 In", "bonds_broken": "2 In–O and 9 Zn–O", "bonds_made": "3 In–O and 10 Zn–O"}, "saddle": {"its_unstable_mode_moves_most": "N", "bonds": ["N–N at 1.101 Å"], "its_anions": [{"atom": "N", "its_metals_(and_how_many_O_each_has)": "Zn at 2.31 Å (4 O)", "Bader_charge_e": -0.07}, {"atom": "N", "its_metals_(and_how_many_O_each_has)": "Zn at 2.45 Å (4 O), Zn at 2.47 Å (5 O)", "Bader_charge_e": -0.08}], "atoms_within_3.5_Å_of_the_moving_N_xyz": "N 0.00 0.00 0.00; N 0.11 0.98 0.50; O 2.21 -0.37 0.85; Zn -1.81 -0.33 -1.61; Zn 2.15 -0.06 -1.21; O -2.09 1.52 -0.47; O -1.96 -1.81 -0.51; Zn -0.33 2.45 -1.23; Zn 1.63 -2.17 0.96; O -1.02 0.50 2.67; O 0.98 -1.86 -2.02; Zn -2.46 0.83 1.44; O 1.29 1.57 -2.25; Zn -0.46 -2.87 -1.08; In 1.33 -0.02 2.97; O -0.94 -0.35 -3.33", "imaginary_wavenumber_cm⁻¹": 75}, "end": {"it_is": "an N₂ molecule", "bonds": ["N–N at 1.101 Å"], "its_anions": [{"atom": "N", "its_metals_(and_how_many_O_each_has)": "Zn at 2.43 Å (4 O)", "Bader_charge_e": -0.1}, {"atom": "N", "its_metals_(and_how_many_O_each_has)": "none", "Bader_charge_e": -0.08}]}, "end_over_the_start_eV": {"r²SCAN": 0.6, "HSE06": 0.56, "DD-PBE0": 0.56, "HISS": 0.67}, "barrier_eV": {"r²SCAN": 1.56, "HSE06": 1.5, "DD-PBE0": 1.51, "HISS": 1.57, "HSE06, relaxed": 1.5}, "barrier's_range_across_methods": {"eV": 0.07, "percent_of_their_mean": 5}, "zero-point_change_eV": -0.04, "rates": {"100 °C": {"prefactor_THz": 57.0, "log10_of_the_rate_per_second": {"r²SCAN": -7.3, "HSE06": -6.5, "DD-PBE0": -6.6, "HISS": -7.4, "HSE06, relaxed": -6.4}, "range_in_decades": 1.0}, "250 °C": {"prefactor_THz": 52.0, "log10_of_the_rate_per_second": {"r²SCAN": -1.3, "HSE06": -0.8, "DD-PBE0": -0.8, "HISS": -1.4, "HSE06, relaxed": -0.7}, "range_in_decades": 0.7}, "400 °C": {"prefactor_THz": 50.0, "log10_of_the_rate_per_second": {"r²SCAN": 2.0, "HSE06": 2.5, "DD-PBE0": 2.4, "HISS": 2.0, "HSE06, relaxed": 2.5}, "range_in_decades": 0.5}}, "notes": ["At the end, relaxing in HSE06 led to another structure, with a move of 0.7 Å, so that has no value.", "Much of the cell rearranges on the way, so its barrier and prefactor may depend strongly on the cell's size."]}], "barriers_of_the_other_hops_that_were_found,_in_r²SCAN_at_the_lower_cutoff_eV": [1.68, 1.84, 3.52], "notes": ["r²SCAN's search also met a minimum 0.11 eV under the start, with the defect 0.1 Å away and 2 of the atoms moved by over 0.5 Å."]}], "note_on_the_runs": "A run of rough relaxations has up to four, with the time of all and the steps of the longest.", "run_times": ["rough r²SCAN relaxations of a search, in our DFT code, 3 runs (158 atoms): 1,252 to 1,727 s each on 4 vCPUs (Intel Xeon).", "rough r²SCAN bands, with their saddles and descents, in our DFT code, 19 runs (158 atoms): 237 to 7,146 s each on 4 vCPUs (AMD EPYC, Intel Xeon).", "r²SCAN saddle search and single point, in our DFT code (158 atoms): 350 s on 8 vCPUs (Intel Xeon).", "single points in HSE06, DD-PBE0, HISS, with the search for lower states, in our DFT code, 2 runs (158 atoms): 44 to 57 s each on one H100.", "HSE06 saddle search and single point, in our DFT code (158 atoms): 41 s on one H100.", "r²SCAN relaxation and single point, in our DFT code (158 atoms): 290 s on 8 vCPUs (Intel Xeon).", "HSE06 relaxation and single point, in our DFT code (158 atoms): 22 s on one H100.", "the whole cell's rough r²SCAN force constants, by finite differences, in our DFT code, 2 runs (158 atoms): 163 to 186 s each on one H100."]}